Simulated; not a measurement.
{"formula": "FrRb2Au3P2", "space_group": "R-3m", "property": "band gap", "method": {"name": "HSE06, without phonons or spin–orbit coupling, but for the values that name the coupling", "program": "dft", "known_error": "In our tests on 150 semiconductors to which it gave 1 to 4 eV, HSE06 missed the measured gap by 0.3 eV on average, and was up to about 1 eV too narrow in ionic ones."}, "notes": ["The change that spin–orbit coupling makes to the gap is from HSE06 made self-consistent with it.", "In our tests on 16 gaps under 4 eV, HSE06 with the coupling was 0.2 eV narrower than measured on average, and it can be 1 eV narrower in an ionic crystal.", "Coordinates of k are in the reciprocal axes of the conventional cell.", "The remaining notes are on the crystal's structure and ground state.", "Nearly all the compounds of Fr from which the hull is built are copies of like elements' compounds, so a missing competing phase is likelier than usual."], "structure": {"cell": {"a": 6.32, "c": 20.272}, "sites": [["Fr", "3a", 0, 0, 0], ["Rb", "6c", 0, 0, 0.4123], ["Au", "9d", 0.5, 0, 0.5], ["P", "6c", 0, 0, 0.2435]], "relaxed_in": "r²SCAN+rVV10", "starting_structure": "a guess, made by putting other elements into another crystal's structure, with its cell estimated from like compounds, by learned potentials and a fit to DFT's volumes"}, "values": {"band_gap_eV": 1.77, "gap_type": "direct", "valence_top_at": "zone-boundary point k = (0, 0.5, 1)", "conduction_bottom_at": "zone-boundary point k = (0, 0.5, 1)", "least_direct_gap_eV": 1.77, "band_gap_with_spin_orbit_eV": 1.68, "gap_type_with_spin_orbit": "indirect", "least_direct_gap_with_spin_orbit_eV": 1.75}, "ground_state": {"method": "r²SCAN+rVV10", "program": "dft", "energy_above_hull_meV_per_atom": 0, "band_gap_eV": 1.44, "band_gap_with_spin_orbit_eV": 1.35, "magnetic_order": "none"}, "notes_on_the_results": {"notes": ["The conduction bands are as low at the zone-boundary point k = (0, 0, 1.5), to within 0.01 eV."]}, "run_times": {"this_property": ["HSE06 single point with band energies (8 atoms, 108 k-points, bands at 2 k-points): 18 s on 32 vCPUs (AMD EPYC).", "HSE06 single point with band energies (8 atoms, 16 k-points, bands at 1 k-point): 10 s on 16 vCPUs (AMD EPYC).", "HSE06+SOC single point with band energies (8 atoms, 16 k-points, bands at 1 k-point): 85 s on 32 vCPUs (AMD EPYC).", "Together these used 58 vCPU-minutes."]}}